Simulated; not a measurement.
{"series": "The cleavage of β-Si3N4-type Si3N4", "what_changes": "the plane", "about": "These values are gathered from the members' own records, and the series may have further members that aren't given here. A pair of members is compared in the methods that have both. The methods disagree on it if two put it in opposite orders, each by more than any stated margin, and it's otherwise too close to tell if one is within that margin. Signs are counted likewise. A percentage is null where the mean size is within the margin. Agreement between methods doesn't show that they're right.", "quantities": [{"quantity": "the lowest relaxed work of separation, in J/m²", "methods_and_checks": ["The work of separation is the energy to part the crystal at a cut, per unit area, and so is the sum of the two new faces' energies. The rigid one moves the two sides apart with no atom relaxed, and the traction is its slope with the opening. r²SCAN relaxed a member in VASP 6.6.1 (a patched build), and any other functional is a single point on its structures, strained to its own lattice but for HSE06 and r²SCAN+rVV10. On the cases calculated so far, the main method missed its check against published measurements, most of them taken from abstracts or at second hand: Griffith's toughness was off by 31% (0.18 MPa√m) at the median of 37 measured planes of brittle crystals, and too low in 25, and the order was right in 92% of the pairs whose measurements differ by over 30%. The plane of lowest toughness was one that is seen to cleave most readily in 36 of 47 crystals."], "members": [{"member": "(1 0 -1 0)", "note": "From either of two starts, a single point for PBEsol's value kept under half the moments of the state that it repeats, so it may be another magnetic state's.", "r2SCAN": 4.9, "PBEsol": 4.58, "r2SCAN+rVV10": 5.27, "HSE06": 4.79}, {"member": "(1 1 -2 0)", "note": "No wider cell was searched.", "r2SCAN": 4.35, "PBEsol": 4.05, "r2SCAN+rVV10": 4.78, "HSE06": 4.2}, {"member": "(0 0 0 1)", "note": "No wider cell was searched. The clean slab's relaxation reaches its held middle, whose bonds changed by up to 1.5% and whose forces reach 0.7 eV/Å. So a thicker slab may give a lower work.", "r2SCAN": 5.66, "PBEsol": 5.23, "r2SCAN+rVV10": 6.07, "HSE06": 5.48}, {"member": "(1 0 -1 1)", "note": "No wider cell was searched. The clean slab's relaxation reaches its held middle, whose bonds changed by up to 1.8% and whose forces reach 0.7 eV/Å. So a thicker slab may give a lower work.", "r2SCAN": 6.2, "PBEsol": 5.79, "r2SCAN+rVV10": 6.6, "HSE06": 6.1}, {"member": "(1 1 -2 1)", "note": "No wider cell was searched. One of the structures that were tried didn't converge, or ran out of time, so a lower one may have been missed. The clean slab's relaxation reaches its held middle, whose bonds changed by up to 0.9% and whose forces reach 0.6 eV/Å. So a thicker slab may give a lower work.", "r2SCAN": 5.95, "PBEsol": 5.48, "r2SCAN+rVV10": 6.35, "HSE06": 5.77}], "agreement": {"margin": 0.03, "all methods": {"on_each_member's_sign": {"agree": 5, "disagree": 0}, "on_each_pair's_order": {"agree": 10, "disagree": 0}}, "PBEsol against r2SCAN": {"on_each_member's_sign": {"agree": 5, "disagree": 0}, "on_each_pair's_order": {"agree": 10, "disagree": 0}, "mean_difference": -0.386, "mean_absolute_difference_as_percent_of_the_mean_size": 7.1, "mean_absolute_difference_in_changes_between_members_as_percent_of_their_mean_size": 9.5}, "r2SCAN+rVV10 against r2SCAN": {"on_each_member's_sign": {"agree": 5, "disagree": 0}, "on_each_pair's_order": {"agree": 10, "disagree": 0}, "mean_difference": 0.402, "mean_absolute_difference_as_percent_of_the_mean_size": 7.4, "mean_absolute_difference_in_changes_between_members_as_percent_of_their_mean_size": 2.7}, "HSE06 against r2SCAN": {"on_each_member's_sign": {"agree": 5, "disagree": 0}, "on_each_pair's_order": {"agree": 10, "disagree": 0}, "mean_difference": -0.144, "mean_absolute_difference_as_percent_of_the_mean_size": 2.7, "mean_absolute_difference_in_changes_between_members_as_percent_of_their_mean_size": 4.8}}}, {"quantity": "the rigid work of separation, in J/m²", "methods_and_checks": ["The work of separation is the energy to part the crystal at a cut, per unit area, and so is the sum of the two new faces' energies. The rigid one moves the two sides apart with no atom relaxed, and the traction is its slope with the opening. r²SCAN relaxed a member in VASP 6.6.1 (a patched build), and any other functional is a single point on its structures, strained to its own lattice but for HSE06 and r²SCAN+rVV10. On the cases calculated so far, the main method missed its check against published measurements, most of them taken from abstracts or at second hand: Griffith's toughness was off by 31% (0.18 MPa√m) at the median of 37 measured planes of brittle crystals, and too low in 25, and the order was right in 92% of the pairs whose measurements differ by over 30%. The plane of lowest toughness was one that is seen to cleave most readily in 36 of 47 crystals."], "members": [{"member": "(1 0 -1 0)", "note": "From either of two starts, a single point for PBEsol's value kept under half the moments of the state that it repeats, so it may be another magnetic state's.", "r2SCAN": 6.88, "PBEsol": 6.62, "r2SCAN+rVV10": 7.29}, {"member": "(1 1 -2 0)", "note": "No wider cell was searched.", "r2SCAN": 7.78, "PBEsol": 7.49, "r2SCAN+rVV10": 8.17}, {"member": "(0 0 0 1)", "note": "No wider cell was searched. The clean slab's relaxation reaches its held middle, whose bonds changed by up to 1.5% and whose forces reach 0.7 eV/Å. So a thicker slab may give a lower work.", "r2SCAN": 7.67, "PBEsol": 7.21, "r2SCAN+rVV10": 8.05}, {"member": "(1 0 -1 1)", "note": "No wider cell was searched. The clean slab's relaxation reaches its held middle, whose bonds changed by up to 1.8% and whose forces reach 0.7 eV/Å. So a thicker slab may give a lower work.", "r2SCAN": 7.86, "PBEsol": 7.56, "r2SCAN+rVV10": 8.25}, {"member": "(1 1 -2 1)", "note": "No wider cell was searched. One of the structures that were tried didn't converge, or ran out of time, so a lower one may have been missed. The clean slab's relaxation reaches its held middle, whose bonds changed by up to 0.9% and whose forces reach 0.6 eV/Å. So a thicker slab may give a lower work.", "r2SCAN": 8.52, "PBEsol": 8.23, "r2SCAN+rVV10": 8.91}], "agreement": {"margin": 0.03, "all methods": {"on_each_member's_sign": {"agree": 5, "disagree": 0}, "on_each_pair's_order": {"agree": 10, "disagree": 0}}, "PBEsol against r2SCAN": {"on_each_member's_sign": {"agree": 5, "disagree": 0}, "on_each_pair's_order": {"agree": 10, "disagree": 0}, "mean_difference": -0.32, "mean_absolute_difference_as_percent_of_the_mean_size": 4.1, "mean_absolute_difference_in_changes_between_members_as_percent_of_their_mean_size": 11.8}, "r2SCAN+rVV10 against r2SCAN": {"on_each_member's_sign": {"agree": 5, "disagree": 0}, "on_each_pair's_order": {"agree": 10, "disagree": 0}, "mean_difference": 0.392, "mean_absolute_difference_as_percent_of_the_mean_size": 5.1, "mean_absolute_difference_in_changes_between_members_as_percent_of_their_mean_size": 1.7}}}, {"quantity": "the peak of the rigid traction, in GPa", "methods_and_checks": ["The work of separation is the energy to part the crystal at a cut, per unit area, and so is the sum of the two new faces' energies. The rigid one moves the two sides apart with no atom relaxed, and the traction is its slope with the opening. r²SCAN relaxed a member in VASP 6.6.1 (a patched build), and any other functional is a single point on its structures, strained to its own lattice but for HSE06 and r²SCAN+rVV10. On the cases calculated so far, the main method missed its check against published measurements, most of them taken from abstracts or at second hand: Griffith's toughness was off by 31% (0.18 MPa√m) at the median of 37 measured planes of brittle crystals, and too low in 25, and the order was right in 92% of the pairs whose measurements differ by over 30%. The plane of lowest toughness was one that is seen to cleave most readily in 36 of 47 crystals."], "members": [{"member": "(1 0 -1 0)", "note": "From either of two starts, a single point for PBEsol's value kept under half the moments of the state that it repeats, so it may be another magnetic state's.", "r2SCAN": 56.5, "PBEsol": 53.8, "r2SCAN+rVV10": 57.5}, {"member": "(1 1 -2 0)", "note": "No wider cell was searched.", "r2SCAN": 60.0, "PBEsol": 56.8, "r2SCAN+rVV10": 60.8}, {"member": "(0 0 0 1)", "note": "No wider cell was searched. The clean slab's relaxation reaches its held middle, whose bonds changed by up to 1.5% and whose forces reach 0.7 eV/Å. So a thicker slab may give a lower work.", "r2SCAN": 62.2, "PBEsol": 58.6, "r2SCAN+rVV10": 63.0}, {"member": "(1 0 -1 1)", "note": "No wider cell was searched. The clean slab's relaxation reaches its held middle, whose bonds changed by up to 1.8% and whose forces reach 0.7 eV/Å. So a thicker slab may give a lower work.", "r2SCAN": 62.7, "PBEsol": 59.2, "r2SCAN+rVV10": 63.5}, {"member": "(1 1 -2 1)", "note": "No wider cell was searched. One of the structures that were tried didn't converge, or ran out of time, so a lower one may have been missed. The clean slab's relaxation reaches its held middle, whose bonds changed by up to 0.9% and whose forces reach 0.6 eV/Å. So a thicker slab may give a lower work.", "r2SCAN": 68.2, "PBEsol": 64.4, "r2SCAN+rVV10": 69.0}], "agreement": {"margin": 0.3, "all methods": {"on_each_member's_sign": {"agree": 5, "disagree": 0}, "on_each_pair's_order": {"agree": 10, "disagree": 0}}, "PBEsol against r2SCAN": {"on_each_member's_sign": {"agree": 5, "disagree": 0}, "on_each_pair's_order": {"agree": 10, "disagree": 0}, "mean_difference": -3.36, "mean_absolute_difference_as_percent_of_the_mean_size": 5.4, "mean_absolute_difference_in_changes_between_members_as_percent_of_their_mean_size": 10.0}, "r2SCAN+rVV10 against r2SCAN": {"on_each_member's_sign": {"agree": 5, "disagree": 0}, "on_each_pair's_order": {"agree": 10, "disagree": 0}, "mean_difference": 0.84, "mean_absolute_difference_as_percent_of_the_mean_size": 1.4, "mean_absolute_difference_in_changes_between_members_as_percent_of_their_mean_size": 1.5}}}, {"quantity": "Griffith's toughness at its least, in MPa√m", "methods_and_checks": ["The work of separation is the energy to part the crystal at a cut, per unit area, and so is the sum of the two new faces' energies. The rigid one moves the two sides apart with no atom relaxed, and the traction is its slope with the opening. r²SCAN relaxed a member in VASP 6.6.1 (a patched build), and any other functional is a single point on its structures, strained to its own lattice but for HSE06 and r²SCAN+rVV10. On the cases calculated so far, the main method missed its check against published measurements, most of them taken from abstracts or at second hand: Griffith's toughness was off by 31% (0.18 MPa√m) at the median of 37 measured planes of brittle crystals, and too low in 25, and the order was right in 92% of the pairs whose measurements differ by over 30%. The plane of lowest toughness was one that is seen to cleave most readily in 36 of 47 crystals."], "members": [{"member": "(1 0 -1 0)", "note": "From either of two starts, a single point for PBEsol's value kept under half the moments of the state that it repeats, so it may be another magnetic state's.", "r2SCAN": 1.31}, {"member": "(1 1 -2 0)", "note": "No wider cell was searched.", "r2SCAN": 1.23}, {"member": "(0 0 0 1)", "note": "No wider cell was searched. The clean slab's relaxation reaches its held middle, whose bonds changed by up to 1.5% and whose forces reach 0.7 eV/Å. So a thicker slab may give a lower work.", "r2SCAN": 1.54}, {"member": "(1 0 -1 1)", "note": "No wider cell was searched. The clean slab's relaxation reaches its held middle, whose bonds changed by up to 1.8% and whose forces reach 0.7 eV/Å. So a thicker slab may give a lower work.", "r2SCAN": 1.54}, {"member": "(1 1 -2 1)", "note": "No wider cell was searched. One of the structures that were tried didn't converge, or ran out of time, so a lower one may have been missed. The clean slab's relaxation reaches its held middle, whose bonds changed by up to 0.9% and whose forces reach 0.6 eV/Å. So a thicker slab may give a lower work.", "r2SCAN": 1.45}]}]}